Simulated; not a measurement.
{"property": "cleavage with guests", "host": "AlN", "host_structure": "wurtzite", "plane": "(1 0 -1 0)", "guest": "S on N sites", "coverage": "1.62 per nm², which is 1 in 4 of the plane's own cells", "series": ["The cleavage of wurtzite AlN on (1 0 -1 0), with guests on N sites, 1 in 4 cells", "The cleavage of wurtzite AlN on (1 0 -1 0), with S on N sites"], "definition": "The guests lie in an ordered sheet at the cut. The work of separation is the energy to part the crystal at a cut, per unit area, and so is the sum of the two new faces' energies. The rigid one moves the two sides apart with no atom relaxed, and the traction is its slope with the opening. The relaxed work's change for each guest is the guest's energy on the new face less that in the crystal, which is the segregation energy in Rice and Wang's theory of embrittlement. A negative one weakens the crystal. The number of guests is fixed, as in a fast fracture, and every cell is neutral. The relaxed work takes them from their lowest form in the crystal to their lowest on a face, and the rigid one parts the crystal as it has relaxed around them. The rigid values are those of one cut. The cut one layer further along, or one that leaves the guests on the other half, can be weaker. Other defects of the same atoms in the crystal, such as an interstitial guest beside a vacancy, weren't searched, and may be lower. The z axis is the plane's normal, so a slab's upper face is (1 0 -1 0).", "method": "r²SCAN in VASP 6.6.1 (a patched build), on 64 sites that are 10.8 Å thick, in a cell of 7.96 × 7.96 Å at 77°, with about 12.5 Å of vacuum once they're apart. The learned potential PET-MAD ranked the plane's cuts, of which r²SCAN's lowest was taken, and searched the clean faces for a reconstruction in this cell. It then relaxed the guest from the faces' outermost N sites, and from each sort of N site in the crystal, in 58 relaxations. r²SCAN relaxed the lowest forms, and every value and structure here is DFT's. In the crystal the plane's lattice and the cell's lean were held, and its height relaxed on the coarser mesh, so the traction at no opening isn't quite zero. Moments were tried with the guest in the crystal and on a face. Proposed forms in which a layer peels off were left out, since in a metastable crystal they begin another phase. So were clean faces on which the search's heat or hard shakes had put an atom on another element's site, or sunk one metal below another, which takes diffusion. The slab's middle, with 16 of its atoms, was held as in the crystal. The rest was relaxed on 8 k-points, and the energy is on 25 k-points, with Gaussian smearing of 0.1 eV and, where its faces differ, a dipole correction. A relaxation had that only if the slab has a gap and its two vacuum levels differ by over 1 eV. The closed cell has the same points in the plane, and its cut was opened by lengthening its third vector, with fewer points along that as it opens. All values are from plane waves to 600 eV and the PAW datasets Al, N_GW_new and S_h. Stresses were corrected for the basis's Pulay stress. Moments, parallel on each face, were tried on the atoms that lose bonds, in the rigid cut and in any low slab with a gap under 0.6 eV. A magnetic state is given if it's over 4 meV lower, so where moments are just setting in, a traction can be too high by a few per cent of the peak. PBEsol and r²SCAN+rVV10 repeated the key energies, and the traction at r²SCAN's peak, as single points on its structures, strained to their own lattices, but for r²SCAN+rVV10, which is on r²SCAN's. HSE06 repeated the relaxed work on the unstrained structures and 4 k-points, with r²SCAN's change to the finer mesh added. The other functionals had the starting moments of r²SCAN's magnetic states, and tried no others. Bader's charges are from critic2. Neighbours are listed out to 2.30 Å, or to 1.22 times the nearest one's distance if that is more, and gaps are those on the k-mesh. There is no spin–orbit coupling, zero-point motion or temperature.", "known_errors": "Values of this sort haven't been checked against measurements. In a few tests, a finer k-mesh, a thicker slab or single points in a second code, our DFT code, moved a guest's change in the relaxed work by about 0.01 eV, or under 1% of its cell's work. A harder search of 9 random cases moved none by over 0.01 eV. Those forms are included, but a face, or a guest on a site, may have a lower one too. The changes in the rigid work and the traction depend far more on the guest's form, and on how it lies to the cut: with N in AlN, two equally low forms give the first as 0.0 and −1.0 eV. ", "doubts": ["Some of these results are doubtful; see the notes after them."], "change_in_the_relaxed_work_eV_per_guest": {"r2SCAN": -4.27, "PBEsol": -4.06, "r2SCAN+rVV10": -4.29, "HSE06": -4.24}, "agreement_on_that_change": "The methods agree on the sign. They span 0.23 eV, or 5% of their mean size.", "change_in_the_relaxed_work_percent": {"r2SCAN": -22.9, "PBEsol": -22.3, "r2SCAN+rVV10": -21.2, "HSE06": -23.6}, "change_in_the_rigid_work_eV_per_guest": {"r2SCAN": -3.65, "PBEsol": -3.5, "r2SCAN+rVV10": -3.64}, "change_in_the_peak_traction_percent": {"r2SCAN": -9.6, "PBEsol": -10.3, "r2SCAN+rVV10": -9.3}, "agreement_on_the_traction's_change": "The methods agree on the sign. They span 1 percentage points, or 10% of their mean size.", "relaxed_work_of_separation_J_per_m2": {"with_guests": {"r2SCAN": 3.74, "PBEsol": 3.64, "r2SCAN+rVV10": 4.13, "HSE06": 3.57}, "clean": {"r2SCAN": 4.84, "PBEsol": 4.69, "r2SCAN+rVV10": 5.24, "HSE06": 4.67}}, "peak_traction_GPa": {"with_guests": {"r2SCAN": 40.3, "PBEsol": 37.8, "r2SCAN+rVV10": 41.1}, "clean": {"r2SCAN": 44.5, "PBEsol": 42.1, "r2SCAN+rVV10": 45.3}}, "cut": {"bonds_broken_in_the_cell": "8 Al–N of 1.89 Å", "outermost_atoms": "4 Al + 4 N on both faces", "gap_between_its_atomic_planes_ang": 1.79}, "perfect_crystal_r2SCAN": {"space_group": "P6_3mc (186)", "conventional_cell_to_which_the_indices_refer": {"a_ang": 3.105, "c_ang": 4.975, "gamma": 120.0}, "gap_eV": 4.93, "atoms": [{"element": "Al", "neighbours_ang": "3 N at 1.887, 1 N at 1.899", "bader_charge_e": 2.41}, {"element": "N", "neighbours_ang": "3 Al at 1.887, 1 Al at 1.899", "bader_charge_e": -2.41}]}, "guest_in_the_crystal_r2SCAN": {"distance_from_the_cut's_middle_ang": 0.79, "neighbours_ang": "2 Al at 2.206, 1 Al at 2.247, 1 Al at 2.318", "bader_charge_e": -1.68, "moment_muB": 0.0, "expansion_along_the_normal_ang": 0.12, "gap_eV": 0.78, "starts_on_the_coarser_mesh": [{"start": "one of the search's", "energy_eV": 0.42, "distance_from_the_cut's_middle_ang": 0.8, "neighbours_ang": "2 Al at 2.209, 1 Al at 2.249, 1 Al at 2.302"}, {"start": "a trial of moments on every atom", "ended": "as the one given"}, {"start": "a shake of the best", "energy_eV": 0.0}], "structure": {"cell_ang": [[6.21, -4.975, 0.0], [6.21, 4.975, 0.0], [0.0, 0.0, 10.874]], "atoms_ang": ["Al 0.000 -0.148 1.401", "N 0.000 -1.985 0.904", "Al 1.570 -2.499 1.835", "N 1.564 -4.380 1.820", "Al 1.477 -0.024 3.613", "N 1.582 -1.941 3.641", "Al 3.134 -2.505 4.525", "N 3.135 -4.400 4.518", "Al 3.113 -0.001 6.287", "N 3.114 -1.899 6.331", "Al 4.656 -2.473 7.247", "N 4.628 -4.382 7.233", "Al 4.665 0.062 9.020", "N 4.635 -1.834 9.038", "Al 6.210 -2.134 9.983", "Al 3.106 0.026 0.903", "N 3.093 -1.870 0.888", "Al 4.650 -2.440 1.819", "N 4.577 -4.310 1.834", "Al 4.639 0.017 3.623", "N 4.665 -1.876 3.625", "Al 6.210 -2.460 4.543", "N 6.210 -4.333 4.616", "Al 6.210 0.006 6.317", "N 6.210 -1.885 6.357", "Al 7.763 -2.473 7.247", "N 7.792 -4.382 7.233", "Al 7.754 0.062 9.020", "N 7.785 -1.834 9.038", "Al 9.299 -2.480 9.977", "N 9.353 -4.371 9.958", "Al 6.210 0.080 0.939", "N 6.210 -1.807 0.933", "Al 7.769 -2.440 1.819", "N 7.842 -4.310 1.834", "Al 7.780 0.017 3.623", "N 7.754 -1.876 3.625", "Al 9.286 -2.505 4.525", "N 9.284 -4.400 4.518", "Al 9.307 -0.001 6.287", "N 9.305 -1.899 6.331", "Al 10.863 -2.495 7.205", "N 10.866 -4.381 7.217", "Al 10.659 -0.088 8.939", "N 10.845 -1.940 9.024", "Al 12.419 -2.472 9.960", "N 12.419 -4.397 9.957", "Al 9.313 0.026 0.903", "N 9.326 -1.870 0.888", "Al 10.849 -2.499 1.835", "N 10.856 -4.380 1.820", "Al 10.942 -0.024 3.613", "N 10.838 -1.941 3.641", "Al 12.419 -2.488 4.514", "N 12.419 -4.387 4.527", "Al 12.419 0.013 6.356", "N 12.419 -1.890 6.330", "Al 13.976 -2.495 7.205", "N 13.973 -4.381 7.217", "Al 14.180 -0.088 8.939", "N 13.994 -1.940 9.024", "Al 15.540 -2.480 9.977", "N 15.486 -4.371 9.958", "S 6.210 -4.378 10.079"]}}, "guest_on_a_face_r2SCAN": {"face": "upper", "height_over_the_host's_outermost_atom_ang": 0.37, "neighbours_ang": "2 Al at 2.251, 1 Al at 2.381", "bader_charge_e": -1.61, "moment_muB": 0.02, "slab_gap_eV": 0.98, "ionisation_energy_of_the_highest_filled_level_which_may_be_a_surface_state_eV": {"upper_face": 4.13, "lower_face": 3.55}, "moment_muB_per_cell": 1.0, "starts_on_the_coarser_mesh": [{"start": "one of the search's", "energy_eV": 0.41, "face": "upper", "height_over_the_host's_outermost_atom_ang": 0.44, "neighbours_ang": "2 Al at 2.263, 1 Al at 2.366"}, {"start": "a trial of moments", "ended": "as the one given"}, {"start": "a shake of the best", "energy_eV": 0.0}], "structure": {"cell_ang": [[6.21, -4.975, 0.0], [6.21, 4.975, 0.0], [0.0, 0.0, 21.5]], "atoms_ang": ["Al 0.000 0.864 6.564", "N 0.000 -2.384 6.314", "Al 1.552 -1.792 7.029", "N 1.553 -4.875 7.106", "Al 1.553 -0.028 9.016", "N 1.552 -1.897 8.988", "Al 3.105 -2.476 9.835", "N 3.105 -4.375 9.835", "Al 3.105 0.011 11.628", "N 3.105 -1.887 11.628", "Al 4.678 -2.472 12.521", "N 4.671 -4.375 12.531", "Al 4.657 0.053 14.350", "N 4.675 -1.848 14.323", "Al 6.209 -2.121 15.415", "Al 3.105 0.864 6.566", "N 3.104 -2.383 6.314", "Al 4.657 -1.792 7.029", "N 4.657 -4.875 7.104", "Al 4.658 -0.030 9.019", "N 4.657 -1.900 8.986", "Al 6.209 -2.476 9.835", "N 6.209 -4.375 9.835", "Al 6.209 0.011 11.628", "N 6.209 -1.887 11.628", "Al 7.741 -2.472 12.521", "N 7.748 -4.375 12.531", "Al 7.762 0.053 14.350", "N 7.744 -1.848 14.323", "Al 9.288 -2.577 14.971", "N 9.348 -4.327 15.139", "Al 6.209 0.863 6.568", "N 6.209 -2.383 6.313", "Al 7.762 -1.792 7.029", "N 7.761 -4.875 7.104", "Al 7.761 -0.030 9.019", "N 7.762 -1.900 8.986", "Al 9.314 -2.476 9.835", "N 9.314 -4.375 9.835", "Al 9.314 0.011 11.628", "N 9.314 -1.887 11.628", "Al 10.862 -2.496 12.474", "N 10.864 -4.378 12.487", "Al 10.763 0.013 14.346", "N 10.853 -1.865 14.303", "Al 12.419 -2.582 14.962", "N 12.419 -4.345 15.105", "Al 9.314 0.864 6.566", "N 9.314 -2.383 6.314", "Al 10.867 -1.792 7.029", "N 10.866 -4.875 7.106", "Al 10.866 -0.028 9.016", "N 10.867 -1.897 8.988", "Al 12.419 -2.476 9.835", "N 12.419 -4.375 9.835", "Al 12.419 0.011 11.628", "N 12.419 -1.887 11.628", "Al 13.976 -2.496 12.474", "N 13.974 -4.378 12.487", "Al 14.076 0.013 14.346", "N 13.985 -1.865 14.303", "Al 15.550 -2.577 14.971", "N 15.490 -4.327 15.139", "S 6.209 -4.472 15.789"]}}, "clean_slab_r2SCAN": {"slab_gap_eV": 3.51, "ionisation_energy_of_the_highest_filled_level_which_may_be_a_surface_state_eV": 5.92, "largest_move_from_the_crystal's_sites_ang": 0.91}, "rigid_opening_with_guests_r2SCAN": {"columns": ["opening_ang", "energy_J_per_m2", "traction_GPa", "gap_eV", "largest_moment_muB"], "rows": ["0 | 0.0 | 0.01 | 0.78 | 0.08", "0.25 | 0.532 | 34.9 | 0.59 | 0.08", "0.45 | 1.303 | 40.3 | 0.39 | 0.08", "0.65 | 2.091 | 37.6 | 0.18 | 0.07", "0.9 | 2.943 | 30.2 | 0.0 | 0.06", "1.4 | 4.061 | 15.4 | 0.0 | 0.06", "2.2 | 4.752 | 4.34 | 0.0 | 0.05", "apart | 5.058 | – | 0.0 | 0.06"]}, "rigid_opening_clean_r2SCAN": {"columns": ["opening_ang", "energy_J_per_m2", "traction_GPa", "gap_eV"], "rows": ["0 | 0.0 | 0.0 | 4.93", "0.25 | 0.578 | 38.1 | 4.64", "0.45 | 1.426 | 44.5 | 4.35", "0.65 | 2.302 | 42.3 | 4.01", "0.9 | 3.273 | 35.0 | 3.47", "1.4 | 4.626 | 19.7 | 2.49", "2.2 | 5.569 | 6.28 | 1.83", "apart | 6.005 | – | 1.73"]}, "notes_on_the_results": {"doubts": ["The clean slab's relaxation reaches its held middle, whose bonds changed by up to 1.4% and whose forces reach 0.5 eV/Å. So a thicker slab may give a lower work."]}, "run_times": ["r²SCAN relaxation of the crystal, in VASP (4 atoms): 196 s on 16 vCPUs (AMD EPYC).", "a search of cuts and their faces on the learned potential PET-MAD (16 atoms): 125 s on 16 vCPUs (AMD EPYC).", "r²SCAN relaxation of a slab, in VASP, 2 runs (16 atoms): 266 to 466 s each on 16 vCPUs (AMD EPYC).", "r²SCAN relaxation of a slab, from a shake, in VASP (16 atoms): 495 s on 16 vCPUs (AMD EPYC).", "a search of faces in a wider cell on the learned potential PET-MAD (64 atoms): 728 s on 16 vCPUs (AMD EPYC).", "r²SCAN relaxation of a slab, in VASP, 3 runs (64 atoms): 514 to 2,191 s each on 32 vCPUs (AMD EPYC, Intel Xeon).", "r²SCAN relaxation of a slab, from a shake, in VASP, 2 runs (64 atoms): 2,402 to 3,745 s each on 32 vCPUs (AMD EPYC).", "a search of a guest's sites on the learned potential PET-MAD (64 atoms): 310 s on 16 vCPUs (AMD EPYC).", "r²SCAN single point of the closed cell, in VASP, 5 runs (64 atoms): 88 to 1,025 s each on 32 vCPUs (AMD EPYC, Intel Xeon).", "r²SCAN single point of a slab, in VASP, 7 runs (64 atoms): 296 to 4,084 s each on 32 vCPUs (AMD EPYC, Intel Xeon).", "r²SCAN single point of a partly opened cut, in VASP, 16 runs (64 atoms): 334 to 4,815 s each on 32 vCPUs (AMD EPYC, Intel Xeon).", "PBEsol relaxation of the crystal, in VASP (4 atoms): 38 s on 16 vCPUs (AMD EPYC).", "PBEsol single point of the closed cell, in VASP, 2 runs (64 atoms): 258 to 828 s each on 32 vCPUs (AMD EPYC).", "PBEsol single point of a slab, in VASP, 4 runs (64 atoms): 474 to 1,498 s each on 32 vCPUs (AMD EPYC).", "PBEsol single point of a partly opened cut, in VASP, 2 runs (64 atoms): 343 to 844 s each on 32 vCPUs (Intel Xeon).", "r²SCAN+rVV10 single point of the closed cell, in VASP, 2 runs (64 atoms): 637 to 1,151 s each on 32 vCPUs (AMD EPYC).", "r²SCAN+rVV10 single point of a slab, in VASP, 4 runs (64 atoms): 865 to 4,190 s each on 32 vCPUs (AMD EPYC, Intel Xeon).", "r²SCAN+rVV10 single point of a partly opened cut, in VASP, 2 runs (64 atoms): 528 to 1,749 s each on 32 vCPUs (AMD EPYC).", "HSE06 single point of the closed cell, in VASP, 2 runs (64 atoms): 988 to 2,691 s each on 32 vCPUs (AMD EPYC).", "HSE06 single point of a slab, in VASP, 2 runs (64 atoms): 2,573 to 3,694 s each on 32 vCPUs (AMD EPYC).", "r²SCAN relaxation of the crystal with its guest, in VASP, 2 runs (64 atoms): 1,834 to 1,858 s each on 32 vCPUs (AMD EPYC).", "r²SCAN relaxation of the crystal with its guest, from a shake, in VASP (64 atoms): 3,092 s on 32 vCPUs (AMD EPYC)."]}